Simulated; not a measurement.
{"property": "how strain changes a point defect's energies", "host": "orthorhombic Si2N2O", "formula": "Si2N2O", "defect": "Co on a site of Si", "symbol": "Co_Si", "method": "Plane-wave PAW DFT, in a supercell of 160 sites with one k-point away from Γ, Gaussian smearing of 0.01 eV and no symmetry, at 0 K and without vibrations, dispersion or spin–orbit coupling. Each charge starts from its own lowest site, structure and spin, which a search of many sites, rebonded shapes and random moves had found in r²SCAN and HSE06, without strain. HSE06 relaxed the atoms to 0.005 eV/Å without strain, and to 0.01 at each strain of the series. DD-r²SCAN and r²SCAN each moved the atoms again, without strain. Each method has its own lattice and elastic constants, and its cutoff's middle is 510 eV in HSE06, 570 eV in DD-r²SCAN and 570 eV in r²SCAN. DD-r²SCAN is a dielectric-dependent global hybrid on r²SCAN, whose 31.1% of exact exchange is the inverse of r²SCAN's optical permittivity. Each relaxed cell was searched for lower electronic states, with an open shell's net spin held. A strained one starts from the unstrained structure and magnetic order, so another form may come lower under strain. Dipoles come from the stress less the perfect supercell's, averaged over the defect's own symmetry. Charged formation energies have Kumagai and Oba's correction, with r²SCAN's static permittivity and its slope in the strain. Their dipoles take the band edge's own slope, in place of the program's estimated offset.", "known_error": "Against measurements, and as a share of their mean size, HSE06 missed the volumes of 12 dopants in Si, Ge, GaAs and diamond by 20% on average, the pressure shifts of 16 levels in Si, Ge, GaAs and InP by 19%, and the traceless dipoles of 6 defects in Si and diamond by 26%, with every clear sign right. Most of those levels' shifts are largely the band's own. No other host was checked, and so no oxide or nitride.", "definitions": "Strain and stress are positive in tension. The conventional cell's a lies along x and its b in the plane of x and y, and tensors are listed as xx, yy, zz, yz, xz and xy. The elastic dipole is minus the formation energy's slope in the strain, with the atoms' chemical potentials fixed. The relaxation volume is that energy's slope in the pressure, where 1 Å³ is 6.24 meV/GPa. It's the crystal's change of volume at a fixed number of sites. An atom's listed neighbours are only its nearest, and may leave out bonds that are over about a tenth longer. A charged defect's values depend on where its electrons go, and have the Fermi level tied to the valence band's top unless they name the conduction band. Where a strain splits either edge, dipoles and slopes take its mean, while the series takes the highest valence state and the lowest conduction one. Under biaxial strain the crystal is a film on the named plane with a free face, and under uniaxial stress a bar along the named direction with free sides, both by linear elasticity. The values hold only for the printed form and its copies under the host's symmetry. Any form on an unlike site or along an unlike bond wasn't strained, though it can lie close in energy and have slopes of the other sign.", "notes": ["By the search it can also take the charge +1, at which it wasn't strained.", "All the methods share a supercell and k-point that needn't have the host's symmetry. Where an unpaired electron has nearly equal orbitals to choose from, that can pick one or turn the dipole."], "host_crystal": {"space_group": "Cmc2_1", "a_b_c_Å": {"HSE06": [8.887, 5.506, 4.857], "DD-r²SCAN": [8.832, 5.474, 4.829], "r²SCAN": [8.885, 5.501, 4.856]}, "volume_per_atom_Å3": {"HSE06": 11.88, "DD-r²SCAN": 11.67, "r²SCAN": 11.87}, "bulk_modulus_GPa": {"HSE06": 143, "DD-r²SCAN": 147, "r²SCAN": 134}, "elastic_constants_in_HSE06_GPa": {"C11": 337, "C12": 91, "C13": 59, "C22": 260, "C23": 39, "C33": 337, "C44": 143, "C55": 64, "C66": 80}, "band_gap_eV": {"HSE06": 6.59, "DD-r²SCAN": 8.2, "r²SCAN": 5.63}, "gap_under_pressure_meV_per_GPa": {"HSE06": 57.8, "DD-r²SCAN": 63.2, "r²SCAN": 66.4}, "dipole_to_add_per_unit_charge_for_the_conduction_band_in_HSE06_eV": [11.1, 5.8, 9.1, 0.0, 0.0, 0.0]}, "states": [{"charge": 0, "net_spin_μB": 5, "structure_in_HSE06": {"point_group_within_0.04_Å": "1", "in_words": "One Co has 1 O at 1.78 Å and 3 N at 1.81 to 1.84 Å, and lies on a site of Si, which in the perfect crystal has 4 neighbours at a mean 1.70 Å. The largest moments, in μB, are 3.20 on Co, 0.39 on N, 0.37 on N and 0.32 on N.", "nearest_atoms_Å": ["Co 0.00 0.00 0.00", "O 1.70 0.40 -0.35", "N -0.41 -0.20 1.76", "N -1.03 1.28 -0.82", "N -0.40 -1.61 -0.80"]}, "Bader_charges_and_volumes_in_HSE06": "Co +1.66 e and 8.9 Å³; the perfect host's N -2.39 e and 17.4 Å³; the perfect host's O -1.69 e and 17.7 Å³; the perfect host's Si +3.24 e and 3.0 Å³", "elastic_dipole_eV": {"HSE06": [7.5, 4.8, 6.2, -1.1, -0.2, 0.0], "DD-r²SCAN": [7.4, 4.3, 5.6, -1.2, -0.3, 0.0], "r²SCAN": [7.2, 4.5, 6.5, -1.2, -0.2, 0.1]}, "relaxation_volume_Å3": {"HSE06": 6.7, "DD-r²SCAN": 6.0, "r²SCAN": 7.0}, "slopes_of_the_formation_energy": {"meV_per_%_of_biaxial_strain": {"(0 0 1)": {"HSE06": -105, "DD-r²SCAN": -102, "r²SCAN": -101}}, "meV_per_%_of_strain_under_uniaxial_stress": {"[1 0 0]": {"HSE06": -51, "DD-r²SCAN": -52, "r²SCAN": -50}}}}, {"charge": -1, "net_spin_μB": 4, "structure_in_HSE06": {"point_group_within_0.04_Å": "1", "in_words": "One Co has 1 O at 1.79 Å and 3 N at 1.88 to 1.89 Å, and lies on a site of Si, which in the perfect crystal has 4 neighbours at a mean 1.70 Å. The host's other largest moves are O by 0.31 Å. The largest moments, in μB, are 3.05 on Co, 0.19 on O, 0.17 on N and 0.17 on N.", "nearest_atoms_Å": ["Co 0.00 0.00 0.00", "O 1.70 -0.49 -0.30", "N -0.41 0.21 1.82", "N -0.45 1.66 -0.77", "N -1.16 -1.25 -0.79"]}, "Bader_charges_and_volumes_in_HSE06": "Co +1.58 e and 9.2 Å³", "elastic_dipole_eV": {"HSE06": [12.7, 6.3, 9.4, 1.6, -0.2, -0.2], "DD-r²SCAN": [13.4, 6.3, 9.8, 1.7, -0.2, -0.2], "r²SCAN": [12.2, 6.0, 9.5, 1.6, -0.2, -0.3]}, "relaxation_volume_Å3": {"HSE06": 10.0, "DD-r²SCAN": 10.1, "r²SCAN": 10.5}, "relaxation_volume_with_the_Fermi_level_at_the_conduction_band_Å3": {"HSE06": 0.8, "DD-r²SCAN": 0.0, "r²SCAN": -0.2}, "slopes_of_the_formation_energy": {"meV_per_%_of_biaxial_strain": {"(0 0 1)": {"HSE06": -163, "DD-r²SCAN": -171, "r²SCAN": -159}}, "meV_per_%_of_strain_under_uniaxial_stress": {"[1 0 0]": {"HSE06": -94, "DD-r²SCAN": -101, "r²SCAN": -92}}}}, {"charge": -2, "net_spin_μB": 3, "structure_in_HSE06": {"point_group_within_0.04_Å": "1", "in_words": "One Co has 1 O at 1.86 Å and 3 N at 1.95 to 1.97 Å, and lies on a site of Si, which in the perfect crystal has 4 neighbours at a mean 1.70 Å. The host's other largest moves are O by 0.46 Å. The largest moments, in μB, are 2.61 on Co.", "nearest_atoms_Å": ["Co 0.00 0.00 0.00", "O 1.73 0.54 -0.45", "N -0.43 -0.22 1.89", "N -1.27 1.26 -0.80", "N -0.43 -1.75 -0.79"]}, "Bader_charges_and_volumes_in_HSE06": "Co +1.26 e and 10.5 Å³", "elastic_dipole_eV": {"HSE06": [18.1, 9.6, 13.8, -1.3, -1.1, 0.1], "DD-r²SCAN": [19.3, 9.9, 14.2, -1.4, -1.3, 0.1], "r²SCAN": [17.3, 9.6, 13.7, -1.2, -1.1, 0.2]}, "relaxation_volume_Å3": {"HSE06": 14.7, "DD-r²SCAN": 15.0, "r²SCAN": 15.5}, "relaxation_volume_with_the_Fermi_level_at_the_conduction_band_Å3": {"HSE06": -3.8, "DD-r²SCAN": -5.3, "r²SCAN": -5.8}, "slopes_of_the_formation_energy": {"meV_per_%_of_biaxial_strain": {"(0 0 1)": {"HSE06": -237, "DD-r²SCAN": -254, "r²SCAN": -235}}, "meV_per_%_of_strain_under_uniaxial_stress": {"[1 0 0]": {"HSE06": -130, "DD-r²SCAN": -142, "r²SCAN": -127}}}}], "levels": [{"transition": "(0/-1)", "above_the_valence_band_eV": {"HSE06": 1.29, "DD-r²SCAN": 1.87, "r²SCAN": 1.24}, "growth_of_its_distance_from_the_valence_band_meV_per_GPa": {"HSE06": 21, "DD-r²SCAN": 26, "r²SCAN": 22}, "growth_of_its_distance_from_the_conduction_band_meV_per_GPa": {"HSE06": 37, "DD-r²SCAN": 38, "r²SCAN": 45}}, {"transition": "(-1/-2)", "above_the_valence_band_eV": {"HSE06": 3.51, "DD-r²SCAN": 4.3, "r²SCAN": 3.18}, "growth_of_its_distance_from_the_valence_band_meV_per_GPa": {"HSE06": 29, "DD-r²SCAN": 30, "r²SCAN": 31}, "growth_of_its_distance_from_the_conduction_band_meV_per_GPa": {"HSE06": 29, "DD-r²SCAN": 33, "r²SCAN": 35}}], "agreement_of_the_methods": "Each of the defect's volumes and slopes has 3 methods. Of the 15 that aren't close to zero, they differ on the sign of 1 (the volume of the charge -1 at the conduction band), and their range is a median 9% of the largest size. They agree on the order of the charges' volumes.", "series_in_HSE06": {"hydrostatic_pressure": {"volume_change_%": [-1.5, 0.0, 1.5], "pressure_GPa": [2.08, 0.0, -2.21], "band_gap_eV": [6.716, 6.587, 6.467], "charge_0": {"change_in_formation_energy_meV": [83, 0, -95], "mean_distance_from_Co_to_its_1_nearest_O_Å": [1.776, 1.778, 1.781]}, "charge_-1": {"change_in_formation_energy_meV": [132, 0, -138], "mean_distance_from_Co_to_its_1_nearest_O_Å": [1.791, 1.792, 1.793]}, "charge_-2": {"change_in_formation_energy_meV": [195, 0, -199], "mean_distance_from_Co_to_its_1_nearest_O_Å": [1.864, 1.865, 1.866]}, "(0/-1)_above_the_valence_band_eV": [1.342, 1.294, 1.251], "(-1/-2)_above_the_valence_band_eV": [3.57, 3.507, 3.445]}, "biaxial_strain_on_(0 0 1)": {"strain_%": [-2.0, -1.0, 0.0, 1.0, 2.0], "stress_GPa": [-6.86, -3.59, 0.0, 3.87, 7.85], "volume_change_per_unit_strain": 1.71, "band_gap_eV": [6.892, 6.735, 6.587, 6.447, 6.306], "rise_of_the_valence_top_beyond_its_mean_slope_meV": [-27, -7, 0, -6, -22], "charge_0": {"change_in_formation_energy_meV": [153, 90, 0, -119, -262], "mean_distance_from_Co_to_its_1_nearest_O_Å": [1.773, 1.775, 1.778, 1.784, 1.791]}, "charge_-1": {"change_in_formation_energy_meV": [296, 155, 0, -172, -362], "mean_distance_from_Co_to_its_1_nearest_O_Å": [1.789, 1.79, 1.792, 1.796, 1.8]}, "charge_-2": {"change_in_formation_energy_meV": [459, 232, 0, -245, -510], "mean_distance_from_Co_to_its_1_nearest_O_Å": [1.861, 1.863, 1.865, 1.869, 1.873]}, "(0/-1)_above_the_valence_band_eV": [1.437, 1.358, 1.294, 1.241, 1.193], "(-1/-2)_above_the_valence_band_eV": [3.67, 3.584, 3.507, 3.434, 3.359]}, "uniaxial_stress_along_[1 0 0]": {"strain_%": [-1.0, 0.0, 1.0], "stress_GPa": [-2.97, 0.0, 3.0], "volume_change_per_unit_strain": 0.53, "band_gap_eV": [6.659, 6.587, 6.501], "charge_0": {"change_in_formation_energy_meV": [47, 0, -55], "mean_distance_from_Co_to_its_1_nearest_O_Å": [1.775, 1.778, 1.782]}, "charge_-1": {"change_in_formation_energy_meV": [89, 0, -98], "mean_distance_from_Co_to_its_1_nearest_O_Å": [1.788, 1.792, 1.796]}, "charge_-2": {"change_in_formation_energy_meV": [122, 0, -136], "mean_distance_from_Co_to_its_1_nearest_O_Å": [1.863, 1.865, 1.869]}, "(0/-1)_above_the_valence_band_eV": [1.336, 1.294, 1.25], "(-1/-2)_above_the_valence_band_eV": [3.54, 3.507, 3.469]}}, "run_times": ["HSE06 relaxation and search for lower states of the perfect supercell, in the DFT code (160 atoms): 24 s on one H200.", "HSE06 relaxation and search for lower states, in the DFT code, 3 runs (160 atoms): 34 to 50 s each on one H100.", "HSE06 relaxations and searches for lower states under strain of the perfect supercell, in the DFT code, 3 runs (160 atoms): 44 to 80 s each on one H200.", "HSE06 relaxations and searches for lower states under strain, in the DFT code, 3 runs (160 atoms): 175 to 271 s each on one H100.", "DD-r²SCAN relaxation and search for lower states of the perfect supercell, in the DFT code (160 atoms): 47 s on one H200.", "DD-r²SCAN relaxation and search for lower states, in the DFT code, 3 runs (160 atoms): 47 to 71 s each on one H100.", "r²SCAN relaxation and search for lower states of the perfect supercell, in the DFT code (160 atoms): 101 s on 8 vCPUs (AMD EPYC).", "r²SCAN relaxation and search for lower states, in the DFT code, 3 runs (160 atoms): 219 to 545 s each on 8 vCPUs (Intel Xeon)."]}